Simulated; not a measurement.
{"material": "amorphous Sb₂₁Si₅Se₇₄", "family": "chalcogenide glasses", "design": {"Ge": 0, "As": 0, "Sb": 21, "Si": 5, "Ga": 0, "chalcogens": {"Se": 100}}, "nominal_atomic_percent": {"Sb": 21, "Si": 5, "Se": 74.0}, "method": "One small cell of this glass. Two learned potentials were used, both NEPs fitted to r²SCAN-D3. The second is the first, fitted further with 1,739 structures of Sb with S, Se or Te. The second quenched this cell from the melt, at the density of its own larger glasses. The first's quench, which is also among the runs, only gave the glass's own record its density. r²SCAN-D3 in the DFT code relaxed the atoms without spin, with the volume held, and HSE06 was run on the result. A gap lies between a cell's highest filled and lowest empty levels at Γ. The gap without tail states leaves about four orbitals per hundred atoms out of each band. The formation energy is from the elements' crystals, with no correction. The quench is many orders of magnitude faster than any real melt's, and the glass has no hydrogen or pores, so a deposited film may be denser or lighter. This composition may crystallise or unmix when it is really melted. The potentials' structures are approximate, which can leave the gaps a little too narrow, and the second's haven't been compared with measurements. No glass with Sb and without Ge was compared with measurements.", "check_against_measurements": "None of these values has been checked against measurements.", "atoms_in_the_cell": {"Sb": 16, "Se": 57, "Si": 4}, "shows_crystalline_order": false, "formation_energy_ev_per_atom": -0.135, "r2scan_gap_ev": null, "r2scan_gap_without_tail_states_ev": 1.71, "hse06_gap_ev": null, "hse06_gap_without_tail_states_ev": 2.233, "relaxation": {"converged": true, "largest_force_left_ev_per_angstrom": 0.045}, "structure_from_the_learned_potential": {"cubic_cell_side_angstrom": 13.375, "positions_angstrom": {"Sb": [[11.631, 7.198, 3.275], [12.958, 0.519, 11.469], [6.985, 9.477, 0.732], [10.042, 5.153, 11.907], [4.021, 5.334, 1.581], [11.402, 10.846, 5.184], [3.896, 8.46, 4.985], [0.729, 7.035, 6.92], [0.066, 11.218, 0.61], [10.059, 4.914, 7.791], [12.03, 0.236, 7.734], [8.531, 0.054, 0.502], [5.967, 2.831, 8.603], [12.878, 2.432, 1.909], [3.279, 11.069, 10.617], [2.244, 2.375, 7.638]], "Se": [[11.813, 1.674, 4.193], [8.984, 11.634, 5.942], [12.406, 4.0, 12.064], [4.452, 1.026, 7.572], [11.624, 0.651, 0.443], [0.801, 6.523, 3.47], [3.188, 11.636, 13.183], [9.385, 3.598, 9.937], [8.017, 1.559, 7.531], [11.764, 7.039, 9.783], [9.039, 3.771, 0.543], [1.018, 4.279, 4.274], [3.017, 1.397, 11.168], [5.312, 9.338, 6.987], [3.828, 11.581, 3.755], [12.438, 3.777, 7.412], [5.691, 12.616, 4.792], [8.928, 3.206, 6.148], [3.007, 5.899, 7.691], [0.416, 8.093, 9.319], [1.78, 9.272, 6.203], [6.102, 12.501, 1.123], [8.804, 7.417, 0.794], [10.66, 4.995, 4.262], [6.647, 3.204, 3.388], [4.535, 2.907, 2.494], [1.082, 0.283, 8.704], [2.191, 4.121, 0.137], [7.072, 6.331, 7.898], [8.612, 8.432, 10.682], [2.806, 3.442, 9.98], [9.55, 11.095, 13.06], [10.105, 8.519, 8.894], [10.822, 0.319, 10.033], [6.543, 12.186, 8.576], [4.935, 1.86, 12.414], [1.61, 0.901, 2.078], [6.732, 7.145, 10.051], [6.999, 5.531, 3.282], [7.607, 9.786, 3.241], [2.016, 1.216, 4.37], [0.537, 5.658, 12.826], [12.468, 11.058, 7.523], [11.156, 8.289, 5.581], [8.727, 11.29, 8.263], [11.054, 10.274, 1.288], [4.59, 8.589, 1.535], [9.036, 13.239, 3.039], [2.069, 12.36, 5.089], [3.439, 8.55, 11.273], [1.061, 8.79, 0.801], [6.703, 1.767, 10.897], [7.239, 8.165, 6.426], [5.912, 11.246, 10.613], [4.054, 5.911, 5.619], [13.24, 11.263, 11.403], [5.81, 5.344, 13.08]], "Si": [[7.133, 12.0, 3.11], [7.624, 5.491, 1.06], [12.32, 3.707, 5.12], [3.1, 9.349, 13.354]]}}, "structure_relaxed_by_dft": {"cubic_cell_side_angstrom": 13.375, "positions_angstrom": {"Sb": [[12.031, 7.513, 3.235], [13.085, 0.682, 11.464], [6.857, 9.497, 0.703], [10.546, 5.521, 11.53], [4.157, 5.01, 1.186], [10.867, 10.653, 5.548], [3.11, 8.386, 5.551], [0.911, 7.261, 8.307], [0.016, 11.366, 0.628], [9.763, 5.453, 7.519], [11.8, 0.716, 7.747], [8.682, 0.277, 0.758], [6.17, 2.589, 8.738], [13.008, 2.644, 1.996], [3.235, 10.784, 10.591], [2.264, 2.567, 7.874]], "Se": [[11.904, 1.889, 4.319], [8.946, 9.384, 6.772], [12.786, 4.208, 11.11], [4.402, 1.17, 7.442], [11.812, 0.685, 0.442], [1.039, 6.466, 3.018], [3.37, 11.484, 13.146], [9.363, 4.138, 9.697], [8.141, 1.752, 7.21], [11.265, 8.1, 9.232], [9.367, 3.981, 13.322], [0.987, 4.325, 4.059], [3.282, 1.038, 11.352], [5.675, 8.771, 5.903], [4.112, 11.294, 4.27], [12.284, 4.244, 7.251], [5.979, 12.617, 4.988], [8.507, 3.707, 5.964], [3.134, 6.054, 8.826], [13.26, 8.05, 10.622], [2.208, 9.49, 7.723], [6.231, 12.658, 1.28], [8.68, 7.478, 0.74], [10.76, 5.354, 3.881], [6.764, 2.735, 2.64], [4.498, 2.535, 1.895], [0.958, 0.374, 8.364], [1.992, 3.889, 0.149], [6.907, 6.016, 8.012], [7.936, 7.847, 10.948], [2.84, 3.149, 10.332], [9.506, 11.298, 13.158], [9.766, 9.288, 10.595], [10.879, 0.936, 10.179], [6.143, 11.672, 8.038], [5.42, 1.519, 12.163], [1.58, 0.898, 2.178], [6.47, 8.134, 9.115], [7.09, 5.064, 2.695], [7.739, 9.805, 3.119], [2.557, 1.168, 4.299], [0.799, 5.671, 12.357], [11.813, 11.455, 7.81], [12.5, 8.616, 5.528], [8.428, 11.449, 7.915], [11.031, 10.338, 1.257], [4.565, 8.471, 1.733], [9.163, 13.303, 3.291], [2.327, 12.451, 5.304], [3.359, 8.332, 11.482], [0.963, 8.825, 0.877], [6.999, 0.906, 10.527], [6.566, 6.666, 5.687], [5.844, 10.878, 10.312], [2.996, 5.878, 6.475], [13.133, 11.421, 11.425], [5.868, 5.256, 12.532]], "Si": [[7.272, 12.026, 3.187], [7.701, 5.446, 0.501], [12.247, 4.025, 5.021], [3.09, 9.259, 0.183]]}}, "notes_on_the_results": {"why_null": "Values of r2scan_gap_ev and hse06_gap_ev that aren't known to be sound are left out."}, "run_times": ["the first learned potential's quench at 0.5 K/ps in LAMMPS, 4 melts to a run, 4 runs (400 atoms): 4,707 to 5,686 s each on 4 vCPUs (AMD EPYC).", "the second learned potential's quench at 0.5 K/ps in LAMMPS, 16 melts to a run: 4,689 s on 16 vCPUs (Intel Xeon).", "the second learned potential's quench of small cells in LAMMPS, 6 cells to a run: 188 s on 8 vCPUs (AMD EPYC).", "r²SCAN-D3 relaxation of the atoms in the DFT code, 6 cells to a run: 624 s on 16 vCPUs (Intel Xeon).", "HSE06 single point, 6 cells to a run: 381 s on 16 vCPUs (Intel Xeon).", "r²SCAN-D3 single point, 6 cells to a run: 61 s on 16 vCPUs (Intel Xeon)."]}